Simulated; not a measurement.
{"subject": "a clean grain boundary", "material": "Si (diamond)", "boundary": "Σ99 (771)[1-10] symmetric tilt boundary", "method": "Plane-wave PAW DFT in our DFT code, at 0 K, without vibrations or spin–orbit coupling. The cell is a periodic bicrystal of 112 atoms, with two equivalent boundaries about 15 Å apart. r²SCAN relaxed its atoms (to 0.01 eV/Å, from a shaken start in place of the program's test for saddles) and its third vector, with the other two held at r²SCAN's bulk lattice. The boundary's energy is the bicrystal's excess over the perfect crystal, on the same k-points in the plane. The work of separation is the energy to part one boundary into two faces in 2 times its repeat, so it has no plastic work and no larger reconstruction. The faces are as the cut leaves them, and may keep part of the boundary. They may also be rough, or rebuild within that repeat as they relax. r²SCAN relaxed the faces on a coarser mesh, and their energy is on one as fine as the bicrystal's. Wherever its k-points in the plane aren't the bicrystal's, the work counts from a further single point of the bicrystal on them. The values in HSE06 and PBEsol are single points on r²SCAN's structures, scaled evenly to each method's own bulk volume. The bicrystal's mesh has 7 k-points (5 in HSE06), a Gaussian smearing of 0.01 eV is extrapolated to none, and the smooth cutoff's middle is 450 eV in r²SCAN, 300 eV in HSE06 and 450 eV in PBEsol. The search for lower electronic states was on for these energies.", "search": "Potentials only proposed the structures. 4,890 trials, many with annealing, varied the grains' slide and the boundary's number of atoms, in repeats of up to 2 coincidence cells. Most ran on Tersoff's and Kumagai's potentials for silicon, scaled to this lattice, and the learned potential PET-MAD ranked the best. The first two searches, which were independent, ended on the same energy. r²SCAN relaxed 3 candidates, and this is the lowest that ended soundly, or the simplest within 0.003 J/m² plus 0.7% of it. The cut is the weaker in r²SCAN of the two weakest that the potential found in 814 trials, in the boundary's own repeat and a larger one. It tried flat and wavy cuts, and others from annealing which side each atom goes to, on a fitted count of broken bonds.", "lab_check": "Our energies of semiconductors' boundaries have no lab check, as we found no usable measurement in Si or Ge.", "our_tests": "These are of samples from all our crystals. Of 62 boundaries searched again, about three times as long and from other seeds, 4 fell by 3 to 5% in energy and no other by over 1%. In 30, grains 1.7 times as thick changed the energy by 1.3% on average (at most 6.5%), and the excess volume by 0.03 Å (10% of its mean). Relaxing 13 again, with no symmetry and the program's own tolerances and test for saddles, left 12 within 0.5%, while one grain of the other transformed. On six, VASP's r²SCAN was within 3% of our DFT code's in the work of separation, and in the energy within 4%, or 0.003 J/m² for a twin of 0.02.", "doubts": ["Its work of separation is an upper bound, as a larger repeat or a further search may find a weaker cut.", "Some of these results are doubtful; see the notes after them."], "geometry": {"relation": "The upper grain is the lower one turned by 180° about the boundary's normal.", "disorientation_deg": 11.5, "lower_grain's_directions": {"x": "[1-10]", "y": "[1 1 -14]"}, "r²SCAN_lattice_constants_A": [5.444, 5.444, 5.444], "in_series": ["symmetric tilt about [1-10], at 168.5° (the tilt angle, which is 0° on (001))"]}, "boundary_energy_J_m2": {"r²SCAN": 0.513, "HSE06": 0.512, "PBEsol": 0.452}, "work_of_separation_J_m2": {"r²SCAN": 2.81, "HSE06": 2.83, "PBEsol": 2.61}, "agreement": "The methods agree on the sign of the boundary's energy, and span 12% of r²SCAN's value. The methods agree on the sign of the work of separation, and span 8% of r²SCAN's value.", "r²SCAN_plain_faces": {"about": "r²SCAN relaxed the perfect crystal's slab, 14 Å thick or more and in its smallest repeat, at the flat cut on this plane that the potential found weakest. Where the grains' planes differ, it's the mean of their two slabs. The work to those faces is the work of that cleaving less the boundary's energy.", "work_of_cleaving_the_perfect_crystal_J_m2": 3.48, "work_of_separation_to_those_faces_J_m2": 2.96}, "r²SCAN_form": {"about": "A bond joins atoms within 2.95 Å. An atom is disturbed if its nearest shells, of twelve or more atoms, lie, as a root mean square, over a tenth of the shortest bond from their places in either grain. A hole's radius is the distance from its middle to the nearest nucleus. Counts are for one boundary.", "excess_volume_A3_per_A2": 0.0, "repeat_in_coincidence_cells": 1, "repeat's_area_A2": 73.7, "the_boundary's_plane_is": "a mirror", "disturbed_atoms_per_nm2": 21.7, "net_bonds_missing_per_nm2": 0.0, "bonds_cut_in_separation_per_nm2": 12.2, "shortest_distances_A": {"bicrystal": {"Si–Si": 2.28}, "bulk": {"Si–Si": 2.36}}, "roomiest_hole's_radius_A": {"bicrystal": 2.72, "bulk": 2.36}}, "r²SCAN_sites": {"about": "The 12 most disturbed of the boundary's unlike sites, and then the bulk's.", "columns": ["element", "height_over_the_boundary_A", "in_each_repeat", "bonds", "shortest_bond_A", "mean_bond_A", "voronoi_volume_A3"], "rows": [["Si", 1.19, 2, 4, 2.31, 2.34, 20.6], ["Si", 1.66, 2, 4, 2.28, 2.31, 18.7], ["Si", 0.0, 1, 4, 2.39, 2.46, 23.6], ["Si", 0.0, 1, 4, 2.28, 2.29, 18.4], ["Si", 2.65, 2, 4, 2.31, 2.38, 20.7], ["Si", 0.0, 1, 4, 2.39, 2.41, 21.3], ["Si", 0.0, 1, 4, 2.29, 2.3, 18.7], ["Si", 2.26, 2, 4, 2.37, 2.41, 21.9], ["Si", 0.0, 1, 4, 2.35, 2.36, 20.2], ["Si", 0.0, 1, 4, 2.35, 2.35, 20.0], ["Si", 4.8, 2, 4, 2.33, 2.38, 20.6], ["Si", 3.61, 2, 4, 2.28, 2.32, 19.1], ["Si", "bulk", null, 4, 2.36, 2.36, 20.2]]}, "band_edges_eV": {"about": "The bicrystal's levels are of its sampled k-points alone, which can miss their extremes by tenths of an eV, and a level within about 0.05 eV of an edge can't be told from it. The grains' edges are the perfect crystal's, aligned by the potentials at the atoms in their middles, and where the grains differ, the edge nearer to midgap is taken, and their offset alone narrows the cell's gap. A level beyond its edge, or a gap wider than the crystal's, comes from that sampling or the thin grains, and means only that no level was found in the gap there.", "r²SCAN": {"gap": 0.65, "the_perfect_crystal's_gap": 0.78, "highest_filled_level_over_the_valence_edge": 0.02, "lowest_empty_level_over_the_conduction_edge": -0.1}, "HSE06": {"gap": 1.01, "the_perfect_crystal's_gap": 1.13, "highest_filled_level_over_the_valence_edge": 0.03, "lowest_empty_level_over_the_conduction_edge": -0.1}, "PBEsol": {"gap": 0.37, "the_perfect_crystal's_gap": 0.47, "highest_filled_level_over_the_valence_edge": 0.0, "lowest_empty_level_over_the_conduction_edge": -0.09}}, "r²SCAN_other_forms": [{"repeat_in_coincidence_cells": 1, "boundary_energy_J_m2": 0.558, "excess_volume_A3_per_A2": 0.02}, {"repeat_in_coincidence_cells": 1, "boundary_energy_J_m2": 0.587, "excess_volume_A3_per_A2": 0.04}], "r²SCAN_structure": {"about": "The relaxed bicrystal, in Cartesian Å. One boundary lies at z = 15.32, and the other at about 0.", "cell": [[3.85, 0.0, 0.0], [1.925, 19.152, 0.0], [0.0, 0.0, 30.631]], "atoms": ["Si 1.92 2.77 0.00", "Si 3.85 4.19 0.00", "Si 3.85 9.67 0.00", "Si 1.92 8.31 0.00", "Si 1.92 13.61 0.00", "Si 3.85 14.88 0.00", "Si 1.92 17.68 1.19", "Si 3.85 16.44 1.66", "Si 3.85 11.03 1.91", "Si 1.92 12.36 1.92", "Si 1.92 6.99 1.96", "Si 3.85 5.60 1.97", "Si 1.92 1.64 2.26", "Si 3.85 0.31 2.65", "Si 3.85 15.24 3.61", "Si 1.92 13.92 3.65", "Si 1.92 8.44 3.86", "Si 3.85 9.80 3.87", "Si 3.85 4.46 4.06", "Si 1.92 3.10 4.16", "Si 1.92 18.27 4.80", "Si 3.85 16.94 5.18", "Si 1.92 12.73 5.63", "Si 3.85 11.38 5.64", "Si 1.92 7.30 5.89", "Si 3.85 5.94 5.93", "Si 1.92 1.94 6.28", "Si 3.85 0.60 6.60", "Si 3.85 15.73 7.22", "Si 1.92 14.36 7.34", "Si 3.85 10.25 7.66", "Si 1.92 8.90 7.66", "Si 3.85 4.79 7.98", "Si 1.92 3.42 8.09", "Si 1.92 18.55 8.71", "Si 3.85 17.21 9.03", "Si 1.92 13.21 9.39", "Si 3.85 11.85 9.42", "Si 1.92 7.77 9.67", "Si 3.85 6.42 9.69", "Si 1.92 2.21 10.13", "Si 3.85 0.88 10.51", "Si 3.85 16.05 11.16", "Si 1.92 14.69 11.25", "Si 1.92 9.36 11.45", "Si 3.85 10.71 11.46", "Si 3.85 5.23 11.66", "Si 1.92 3.91 11.70", "Si 1.92 18.84 12.66", "Si 3.85 17.51 13.06", "Si 1.92 13.55 13.35", "Si 3.85 12.16 13.36", "Si 3.85 6.80 13.40", "Si 1.92 8.12 13.41", "Si 1.92 2.72 13.65", "Si 3.85 1.47 14.13", "Si 3.85 16.38 15.32", "Si 1.92 14.97 15.32", "Si 1.92 9.49 15.32", "Si 3.85 10.84 15.32", "Si 3.85 5.54 15.32", "Si 1.92 4.28 15.32", "Si 3.85 1.47 16.50", "Si 1.92 2.72 16.98", "Si 1.92 8.12 17.23", "Si 3.85 6.80 17.23", "Si 3.85 12.16 17.27", "Si 1.92 13.55 17.28", "Si 3.85 17.51 17.57", "Si 1.92 18.84 17.97", "Si 1.92 3.91 18.93", "Si 3.85 5.23 18.97", "Si 3.85 10.71 19.17", "Si 1.92 9.36 19.18", "Si 1.92 14.69 19.38", "Si 3.85 16.05 19.47", "Si 3.85 0.88 20.12", "Si 1.92 2.21 20.50", "Si 3.85 6.42 20.94", "Si 1.92 7.77 20.96", "Si 3.85 11.85 21.21", "Si 1.92 13.21 21.24", "Si 3.85 17.21 21.60", "Si 1.92 18.55 21.92", "Si 1.92 3.42 22.54", "Si 3.85 4.79 22.65", "Si 1.92 8.90 22.97", "Si 3.85 10.25 22.97", "Si 1.92 14.36 23.29", "Si 3.85 15.73 23.41", "Si 3.85 0.60 24.03", "Si 1.92 1.94 24.35", "Si 3.85 5.94 24.70", "Si 1.92 7.30 24.74", "Si 3.85 11.38 24.99", "Si 1.92 12.73 25.00", "Si 3.85 16.94 25.45", "Si 1.92 18.27 25.83", "Si 1.92 3.10 26.47", "Si 3.85 4.46 26.57", "Si 3.85 9.80 26.76", "Si 1.92 8.44 26.77", "Si 1.92 13.92 26.98", "Si 3.85 15.24 27.02", "Si 3.85 0.31 27.98", "Si 1.92 1.64 28.37", "Si 3.85 5.60 28.66", "Si 1.92 6.99 28.68", "Si 1.92 12.36 28.71", "Si 3.85 11.03 28.72", "Si 3.85 16.44 28.97", "Si 1.92 17.68 29.44"]}, "notes_on_the_results": {"doubts": ["Few or none of the search's random starts led straight to this form, so a lower one may well exist.", "On average its cut runs about 4 Å to one side of the boundary's plane, so one face may keep most or all of the boundary.", "On the final mesh the cleaved cell has a force of 0.3 eV/Å left.", "The grains are distorted even in their middles (an atom's neighbours lie up to 0.17 Å from their places), so the two boundaries interact. ", "Its other forms may differ from it only in their grains' thickness.", "In r²SCAN, HSE06 and PBEsol the cleaved cell is spin-polarised."]}, "run_times": ["search for the boundary's low forms, on Tersoff's potential for silicon (in LAMMPS) and the learned potential PET-MAD, 2 runs: 1,121 to 1,559 s each on 16 vCPUs (AMD EPYC).", "search for the boundary's low forms, on Kumagai's potential for silicon (in LAMMPS) and the learned potential PET-MAD, 2 runs: 1,264 to 1,508 s each on 16 vCPUs (AMD EPYC).", "r²SCAN relaxation of the bulk, in our DFT code (2 atoms): 4 s on 16 vCPUs (AMD EPYC).", "r²SCAN relaxation of one form of the boundary, with single points of it and of the perfect crystal, in our DFT code, 3 runs (112 to 120 atoms): 87 to 184 s each on 16 vCPUs (Intel Xeon).", "r²SCAN single points of the bicrystal and the perfect crystal, in our DFT code, 3 runs (112 to 120 atoms): 186 to 239 s each on 16 vCPUs (AMD EPYC 9755, Intel Xeon).", "search for the weakest cut, on the learned potential PET-MAD, 2 runs (112 to 224 atoms): 153 to 281 s each on 16 vCPUs (AMD EPYC, Intel Xeon).", "r²SCAN relaxation and single point of the cleaved cell, in our DFT code, 3 runs (52 to 112 atoms): 273 to 2,385 s each on 16 vCPUs (AMD EPYC, AMD EPYC 9755, Intel Xeon).", "search for the weakest cut, by annealing on broken bonds and then on the learned potential PET-MAD, 2 runs (112 to 224 atoms): 155 to 1,350 s each on 16 vCPUs (AMD EPYC, Intel Xeon).", "r²SCAN relaxation and single point of the cleaved cell, in our DFT code, 2 runs (224 atoms): 23 to 163 s each on one H100.", "r²SCAN single point of the bicrystal, on the k-points of its wider cleaved cell, in our DFT code (112 atoms): 12 s on one H100.", "HSE06 relaxation of the bulk, in our DFT code (2 atoms): 17 s on 16 vCPUs (AMD EPYC).", "HSE06 single points of the bicrystal and the perfect crystal, in our DFT code (112 atoms): 29 s on one H100.", "HSE06 single point of the cleaved cell, in our DFT code (224 atoms): 70 s on one H100.", "HSE06 single point of the bicrystal, on the k-points of its wider cleaved cell, in our DFT code (112 atoms): 21 s on one H100.", "PBEsol relaxation of the bulk, in our DFT code (2 atoms): 4 s on 16 vCPUs (AMD EPYC).", "PBEsol single points of the bicrystal and the perfect crystal, in our DFT code (112 atoms): 141 s on 16 vCPUs (AMD EPYC 9755).", "PBEsol single point of the cleaved cell, in our DFT code (224 atoms): 51 s on one H100.", "PBEsol single point of the bicrystal, on the k-points of its wider cleaved cell, in our DFT code (112 atoms): 11 s on one H100.", "search for the perfect crystal's weakest flat cut, on the learned potential PET-MAD (52 atoms): 50 s on 8 vCPUs (AMD EPYC)."]}